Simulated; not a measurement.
{"property": "local vibrational modes of a defect", "host": "4H-SiC", "formula": "SiC", "defect": "Ge on a site of Si paired with O on a site of C", "symbol": "Ge_Si–O_C", "charge": "+2", "space_group_of_the_host": "P6_3mc", "series": ["Local modes of O on a site of C paired with another defect, in 4H-SiC", "Local modes of Ge_Si–O_C in 4H-SiC, by charge", "Local modes of Ge_Si–O_C(+2) across hosts"], "method": "Every value is calculated by DFT, and not measured, in the plane-wave PAW program VASP 6.6.1, and is in the meta-GGA r²SCAN unless it's under another method's name. The cell has 96 sites, on the lattice of r²SCAN in our DFT code, with one mean-value k-point, a cutoff of 500 eV and the PAW files C_GW_new, Ge_d, O_GW_new and Si. Its charge has a uniform background, and its forces no correction for that. Each run began with a rough one in PBEsol, from neutral atoms, whose mismatch in charge can set off a BRMIX warning there. The form and spin that it starts from were the lowest at this charge in HSE06, in a search of many sites, shapes and spins in our DFT code, on an earlier build, in which this charge is stable for some Fermi levels. That leaves out states whose carrier spreads into the host's bands. Such a search misses a lower form in about 4% of cases. r²SCAN relaxed that start, and moved the light atom (O#1) by ±0.02 Å along three axes. The other force constants began as the perfect supercell's in r²SCAN, with guessed springs for new bonds. Those that a local mode needs were then calculated, by further moves along it, until at least 95% of it lay along calculated moves. That analysis is by our own code. To compare methods, the screened hybrid HSE06 and the GGAs PBEsol and RPBE were each set to relax the defect in that cell, and to move one light atom there along its stiffest axis. All keep that one lattice. Each method's own would change its values. There is no dispersion term, spin–orbit coupling, temperature or zero-point expansion of the lattice.", "lab_check": "For modes of heavier atoms, r²SCAN passed a check against 45 measured lines in semiconductors, with none in an oxide. It found no mode for one. Its harmonic values of the rest were 2.0% off on average and 9% at worst, and its changes between defects in one host were 8% off, with the right sign in 269 of the 270 that were over 3%. HSE06 was about 2% off, and PBEsol and RPBE 3 to 4% too low. Over both H and heavier atoms, 45 isotope shifts were 4.6% off. Most of the measured lines were read in abstracts, reviews and tables, and no mode in a gap of the host's bands was among them.", "known_error": "In 95 defects in oxides, nitrides and other crystals with wide gaps, a cell of about twice this size changed local modes by 0.5% on average and 2.6% at most, but for one that relaxed otherwise. A 2×2×2 k-mesh changed those of about 120 defects by 0.2% on average and 3% at most. Harder PAW files at 950 eV changed 115 defects' modes by 0.5% on average and 7% at most. Moving every atom changed three defects' by at most 0.2%. A mode near a band's edge can count as local in one cell and not in another, and one can be missed if it's weakly localised, above all in a gap, or if it lies mostly on a displaced neighbour. Under 1,000 cm⁻¹ HSE06's values, which come from its forces, are now and then rough. ", "definitions": "A local mode here lies outside the perfect crystal's phonon bands (over 1% above their top, or in a gap and 2.5% clear of them), and has at least 30% of its kinetic energy on the light atoms and their neighbours. The defect's other atoms may have modes of their own, which are given apart, and only where they were calculated and lie over 2% above the bands. The point group is that of the atoms within about 3 Å of the defect, to 0.05 Å. Modes that it makes degenerate are given as one, at their mean, since the cell's shape and its k-points can split them, and can lower the point group too. Wavenumbers are harmonic unless they're called anharmonic, and are for each element's commonest isotope. Whether a mode shows in infrared absorption or Raman scattering isn't calculated. A light atom's force constants and own wavenumbers are with every other atom held, along its three principal axes, and aren't lines of a spectrum. Its quartiles are those of the wavenumbers among which its kinetic energy along that axis is shared once all atoms move. Inside the host's bands these are rough, since they rest mostly on the perfect crystal's force constants, and are no sharp lines. A small v is a vacancy.", "structure_in_r²SCAN": {"shape": "One O lies on a 4-fold site of C, with 3 Si at 1.94 Å and 1 Ge at 2.24 Å. One Ge lies on a 4-fold site of Si, with 3 C at 1.90 Å and 1 O at 2.24 Å. Those two atoms are 2.24 Å apart.", "point_group": "C3v", "atoms_Å": {"O#1": "0.000 0.000 0.000", "Si#2": "-1.614 -0.932 0.530", "Si#3": "0.001 1.864 0.531", "Si#4": "1.618 -0.933 0.531", "Ge#5": "0.002 -0.001 -2.239"}, "largest_force_left_eV/Å": 0.005}, "electrons_in_r²SCAN": {"net_spin_μB": 0, "least_gap_within_one_spin_at_the_k_point_eV": 2.51, "energies_of_other_net_spins_above_it_unrelaxed_eV": {"2 μB": 2.54}}, "top_of_the_host's_phonon_bands_in_r²SCAN": "956 cm⁻¹, from the force constants of a perfect cell of 160 sites. Those lack the long-range field of the longest longitudinal optical waves, which may lie higher, or in a gap. Without that field a gap among the optical bands can also close, and a mode in it then isn't listed.", "local_modes": "In r²SCAN none was found about O#1, whose motion is shared among the host's own modes, or only weakly localised.", "light_atoms_in_r²SCAN": [{"atom": "O#1", "neighbours_Å": {"Si#2": 1.938, "Si#3": 1.938, "Si#4": 1.942, "Ge#5": 2.239}, "principal_axes": [{"axis": "-0.42 -0.91 -0.02", "force_constant_eV/Å²": 9.93, "own_wavenumber_cm⁻¹": 411, "quartiles_cm⁻¹": [350, 390, 450]}, {"axis": "-0.90 0.42 -0.07", "force_constant_eV/Å²": 9.75, "own_wavenumber_cm⁻¹": 407, "quartiles_cm⁻¹": [360, 380, 440]}, {"axis": "-0.07 0.01 1.00", "force_constant_eV/Å²": 9.29, "own_wavenumber_cm⁻¹": 397, "quartiles_cm⁻¹": [330, 370, 440]}]}], "own_wavenumber_of_O#1_along_its_stiffest_axis": {"by_method_cm⁻¹": {"r²SCAN": 411, "HSE06": 417, "PBEsol": 407, "RPBE": 409}, "methods'_range_as_%_of_their_mean": 2.5}, "bonds_by_method_Å": {"mean from O#1 to Si#2, Si#3 and Si#4": {"r²SCAN": 1.939, "HSE06": 1.938, "PBEsol": 1.939, "RPBE": 1.945}}, "host_crystal": {"primitive_cell_Å": ["3.0779 0.0000 0.0000", "-1.5390 2.6655 0.0000", "0.0000 0.0000 10.0772"], "supercell_matrices": {"96 sites": [[4, 2, 0], [-2, 2, 0], [1, 2, 1]]}}, "run_times": ["r²SCAN relaxation, force constants and local modes, in VASP, in the small cell (96 atoms): 833 s on 16 vCPUs (Intel Xeon).", "HSE06 relaxation and displacements, in VASP, in the small cell (96 atoms): 538 s on 32 vCPUs (Intel Xeon).", "PBEsol relaxation and displacements, in VASP, in the small cell (96 atoms): 249 s on 16 vCPUs (AMD EPYC).", "RPBE relaxation and displacements, in VASP, in the small cell (96 atoms): 280 s on 16 vCPUs (Intel Xeon).", "r²SCAN single point at another spin, in VASP, in the small cell (96 atoms): 156 s on 16 vCPUs (Intel Xeon)."]}